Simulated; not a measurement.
{"subject": "Diffusion of H along the Σ13 (510)[001] symmetric tilt boundary of Mo (bcc)", "series": ["Solutes and the host's own atoms diffusing along the Σ13 (510)[001] symmetric tilt boundary of Mo (bcc), in which the moving element changes", "Diffusion of H along grain boundaries of Mo (bcc), in which the boundary changes", "Diffusion of H along the Σ13 (510)[001] symmetric tilt boundary of metals, in which the host changes"], "method": "Plane-wave PAW r²SCAN, at a cutoff of 510 eV, with no spin–orbit coupling, zero-point energy, tunnelling or entropy. The periodic cell has 126 sites and one defect, 9.3 Å from its images. Its size is fixed, as are the atoms at its second boundary, 13.2 Å away. The perfect crystal's cell has 128 sites, and meshes that are about as dense. A learned potential proposed the defect's forms and the hops between them, some of several atoms at once, within about 4.5 Å of the boundary. An optimiser of ours then relaxed on r²SCAN's forces the forms that might be lowest, and the forms and saddles of the lowest routes, aiming at 0.03 eV/Å, on 6 k-points and with a Gaussian smearing of 0.25 eV. Those runs had no spin. Hops in which atoms pass from site to site in a ring round the cell were left out. Each relaxed hop was traced from end to end, in steps that move no atom by more than about 0.7 Å, so a short one may have no points but its ends and its top. No frequencies were calculated. Each energy is a single point on 30 k-points, with a search for lower electronic states, extrapolated from a smearing of 0.15 eV. There the program solves a few k-points and interpolates to the rest, and the search's trials take a coarser mesh. The other methods are such single points on r²SCAN's deciding structures, on 30 k-points, scaled to their own volume of Mo: PBEsol (480 eV, lengths × 0.9932) and RPBE (480 eV, lengths × 1.008). Lengths, charges and moments are r²SCAN's. A route is a chain of hops that carries H on without end, at least partly along the named direction, and its migration barrier is its highest point over that defect's lowest form. Each activation energy counts from the lowest state in its own cell, so where the boundary binds the mover it can have a higher one than the crystal and still carry more. An activation energy adds the cost of forming that defect from the lowest state of H in the same cell, with the host's atoms taken from or given to the perfect crystal. H was made to travel only as an interstitial.", "known_errors": "In random cases without a gap, a second search, twice as hard and on another potential, changed the easiest direction's value by 0.03 eV on average (2% of the mean value), and by over 0.1 eV in 4 of 32, and the other direction's by 0.02 eV on average (1% of the mean value), and by over 0.1 eV in 3 of 32. In tests, mostly of metals' grain boundaries, a new search in a cell of about twice the area changed the easiest direction's value by 0.15 eV on average (8% of the mean value), and by over 0.1 eV in 7 of 12, and the other direction's by 0.13 eV on average (6% of the mean value), and by over 0.1 eV in 3 of 11. One ordered boundary or interface at 0 K isn't a real one, which is more disordered and has many routes.", "lab_check": "This sort missed its lab check, of activation energies in metals. Differences between guests in one metal were off by 0.41 eV, or 148% of their measured size. Differences between metals' self-diffusion were off by 0.50 eV, or 54% of their measured size. Most guests' measurements are of the triple product, which includes segregation, and were compared with the route's top over the guest in the perfect crystal. The median of three of our higher-energy boundaries stood for a polycrystal. Each was taken in its easiest direction, though a real polycrystal needs the harder ones too.", "clean_boundary": {"method": "r²SCAN", "crystal": "bcc", "sigma": 13, "disorientation_deg": 22.62, "energy_J_m2": 1.951, "excess_volume_A": 0.21, "work_of_separation_J_m2": 4.9, "roomiest_hole_radius_A": 2.31, "roomiest_hole_radius_in_the_bulk_A": 1.76, "repeat_in_coincidence_cells": 1, "found_by": "A search of 3,068 trials on interatomic potentials, ranked by the learned PET-MAD, varied the grains' slide, the boundary's number of atoms and its repeat, at the crystal's composition. r²SCAN relaxed the lowest candidates, and this is the lowest of those that ended soundly, or the simplest that ties with it."}, "in_the_perfect_crystal": [{"defect": "H on a site", "searched": {"PET-MAD": {"starts": 5, "forms": 1}, "r²SCAN": {"forms": 1}}, "forms": [{"form": "A", "H": {"neighbours_A": {"Mo": [1.88, 2.21, 2.23, 2.26, 2.28]}, "next_atom_beyond_those_A": 3.34, "Voronoi_volume_A3": 13.6, "from_the_nearest_Mo_site_A": 1.26, "Bader_charge_e": -0.41}, "over_the_lowest_form_eV": {"r²SCAN": 0.0}}], "lowest_form_over_the_lowest_state_of_H_here_eV": {"r²SCAN": 2.03, "PBEsol": 1.92, "RPBE": 1.8}}, {"defect": "H as an interstitial", "searched": {"PET-MAD": {"starts": 18, "forms": 1, "paths": 12}, "r²SCAN": {"forms": 1, "paths": 2, "further_tops_looked_at": 1}}, "forms": [{"form": "A", "H": {"neighbours_A": {"Mo": [1.83, 1.83, 1.83, 1.83]}, "next_atom_beyond_those_A": 2.85, "Voronoi_volume_A3": 8.8, "Bader_charge_e": -0.56}, "over_the_lowest_form_eV": {"r²SCAN": 0.0}}], "lowest_form_over_the_lowest_state_of_H_here_eV": {"r²SCAN": 0.0, "PBEsol": 0.0, "RPBE": 0.0}, "main_hops": [{"hop": 1, "between_forms": ["A", "A"], "atoms_that_move_A": [["H", 1.11]], "H_at_the_top": {"neighbours_A": {"Mo": [1.77, 1.77, 1.82]}, "next_atom_beyond_those_A": 2.28, "Voronoi_volume_A3": 8.8, "Bader_charge_e": -0.54}, "top_over_its_two_ends_eV": {"r²SCAN": [0.17, 0.17]}, "top_over_the_lowest_form_eV": {"r²SCAN": 0.17}}], "lowest_route_in_any_direction": {"hops_in_a_repeat": 3, "repeat_A": 2.74, "highest_hop": 1, "migration_barrier_eV": {"r²SCAN": 0.17, "PBEsol": 0.16, "RPBE": 0.16}}}], "at_the_boundary": [{"defect": "H on a site", "searched": {"PET-MAD": {"starts": 24, "forms": 11}, "r²SCAN": {"forms": 5}}, "forms": [{"form": "A", "H": {"height_A": 0.84, "neighbours_A": {"Mo": [1.94, 2.03, 2.03, 2.15]}, "next_atom_beyond_those_A": 3.33, "Voronoi_volume_A3": 13.9, "from_the_nearest_Mo_site_A": 1.48, "Bader_charge_e": -0.54}, "over_the_lowest_form_eV": {"r²SCAN": 0.0}}], "lowest_form_over_the_lowest_state_of_H_here_eV": {"r²SCAN": 1.05, "PBEsol": 1.14, "RPBE": 1.0}}, {"defect": "H as an interstitial", "searched": {"PET-MAD": {"starts": 104, "forms": 38, "paths": 309}, "r²SCAN": {"forms": 17, "paths": 14, "further_tops_looked_at": 23}}, "forms": [{"form": "A", "H": {"height_A": 0.08, "neighbours_A": {"Mo": [1.94, 1.95, 2.14, 2.3]}, "next_atom_beyond_those_A": 2.73, "Voronoi_volume_A3": 11.0, "Bader_charge_e": -0.46}, "over_the_lowest_form_eV": {"r²SCAN": 0.0}}, {"form": "B", "H": {"height_A": 1.94, "neighbours_A": {"Mo": [1.85, 1.86, 1.92, 1.92]}, "next_atom_beyond_those_A": 2.51, "Voronoi_volume_A3": 8.8, "Bader_charge_e": -0.52}, "over_the_lowest_form_eV": {"r²SCAN": 0.85}}, {"form": "C", "H": {"height_A": 4.29, "neighbours_A": {"Mo": [1.82, 1.82, 1.83, 1.84]}, "next_atom_beyond_those_A": 2.78, "Voronoi_volume_A3": 8.8, "Bader_charge_e": -0.56}, "over_the_lowest_form_eV": {"r²SCAN": 0.93}}, {"form": "D", "H": {"height_A": 4.47, "neighbours_A": {"Mo": [1.81, 1.83, 1.83, 1.84]}, "next_atom_beyond_those_A": 2.75, "Voronoi_volume_A3": 8.6, "Bader_charge_e": -0.55}, "over_the_lowest_form_eV": {"r²SCAN": 1.01}}, {"form": "E", "H": {"height_A": 3.72, "neighbours_A": {"Mo": [1.82, 1.83, 1.83, 1.84]}, "next_atom_beyond_those_A": 2.71, "Voronoi_volume_A3": 8.6, "Bader_charge_e": -0.55}, "over_the_lowest_form_eV": {"r²SCAN": 1.01}}, {"form": "F", "H": {"height_A": 2.86, "neighbours_A": {"Mo": [1.8, 1.8, 1.83, 1.84]}, "next_atom_beyond_those_A": 2.7, "Voronoi_volume_A3": 8.7, "Bader_charge_e": -0.54}, "over_the_lowest_form_eV": {"r²SCAN": 1.06}}], "lowest_form_over_the_lowest_state_of_H_here_eV": {"r²SCAN": 0.0, "PBEsol": 0.0, "RPBE": 0.0}, "main_hops": [{"hop": 1, "between_forms": ["A", "A"], "atoms_that_move_A": [["H", 3.15]], "H_at_the_top": {"height_A": 0.0, "neighbours_A": {"Mo": [1.83, 1.84, 1.85]}, "next_atom_beyond_those_A": 2.8, "Voronoi_volume_A3": 12.2, "Bader_charge_e": -0.48}, "top_over_its_two_ends_eV": {"r²SCAN": [0.33, 0.33]}, "top_over_the_lowest_form_eV": {"r²SCAN": 0.33}}, {"hop": 2, "between_forms": ["E", "F"], "atoms_that_move_A": [["H", 0.98]], "H_at_the_top": {"height_A": 3.23, "neighbours_A": {"Mo": [1.77, 1.77, 1.82, 2.16, 2.24]}, "next_atom_beyond_those_A": 2.86, "Voronoi_volume_A3": 8.6, "Bader_charge_e": -0.54}, "top_over_its_two_ends_eV": {"r²SCAN": [0.12, 0.07]}, "top_over_the_lowest_form_eV": {"r²SCAN": 1.13}}, {"hop": 3, "between_forms": ["D", "E"], "atoms_that_move_A": [["H", 1.03]], "H_at_the_top": {"height_A": 4.16, "neighbours_A": {"Mo": [1.77, 1.78, 1.84]}, "next_atom_beyond_those_A": 2.22, "Voronoi_volume_A3": 8.6, "Bader_charge_e": -0.54}, "top_over_its_two_ends_eV": {"r²SCAN": [0.13, 0.13]}, "top_over_the_lowest_form_eV": {"r²SCAN": 1.14}}, {"hop": 4, "between_forms": ["C", "D"], "atoms_that_move_A": [["H", 1.21]], "H_at_the_top": {"height_A": 4.39, "neighbours_A": {"Mo": [1.75, 1.76, 1.78]}, "next_atom_beyond_those_A": 2.28, "Voronoi_volume_A3": 8.9, "Bader_charge_e": -0.55}, "top_over_its_two_ends_eV": {"r²SCAN": [0.26, 0.19]}, "top_over_the_lowest_form_eV": {"r²SCAN": 1.19}}, {"hop": 5, "between_forms": ["B", "F"], "atoms_that_move_A": [["H", 1.29]], "H_at_the_top": {"height_A": 2.57, "neighbours_A": {"Mo": [1.76, 1.76, 1.8]}, "next_atom_beyond_those_A": 2.25, "Voronoi_volume_A3": 8.7, "Bader_charge_e": -0.53}, "top_over_its_two_ends_eV": {"r²SCAN": [0.34, 0.13]}, "top_over_the_lowest_form_eV": {"r²SCAN": 1.19}}], "lowest_route_along_[001]": {"hops_in_a_repeat": 1, "repeat_A": {"[001]": 3.15, "[1-50]": 0.0}, "highest_hop": 1, "migration_barrier_eV": {"r²SCAN": 0.33, "PBEsol": 0.4, "RPBE": 0.32}}, "lowest_route_along_[1-50]": {"hops_in_a_repeat": 13, "repeat_A": {"[001]": 4.73, "[1-50]": 8.03}, "highest_hop": 5, "migration_barrier_eV": {"r²SCAN": 1.19, "PBEsol": 1.24, "RPBE": 1.13}}}], "result": {"in the perfect crystal": {"carried_in_r²SCAN_by": "H as an interstitial", "activation_energy_eV": {"r²SCAN": 0.17, "PBEsol": 0.16, "RPBE": 0.16}}, "along [001]": {"carried_in_r²SCAN_by": "H as an interstitial", "activation_energy_eV": {"r²SCAN": 0.33, "PBEsol": 0.4, "RPBE": 0.32}}, "along [1-50]": {"carried_in_r²SCAN_by": "H as an interstitial", "activation_energy_eV": {"r²SCAN": 1.19, "PBEsol": 1.24, "RPBE": 1.13}}, "segregation_energy_eV_negative_if_bound": {"r²SCAN": -0.99, "PBEsol": -1.05, "RPBE": -0.94}, "easiest_top_over_the_lowest_state_in_the_perfect_crystal_eV": {"r²SCAN": -0.66, "PBEsol": -0.65, "RPBE": -0.63}, "easiest_direction_less_the_perfect_crystal_eV": {"r²SCAN": 0.16, "PBEsol": 0.24, "RPBE": 0.16}, "agreement": "The methods agree on the sign. In r²SCAN, PBEsol and RPBE the activation energy is higher along the boundary. They span 0.08 eV, or 33% of the largest.", "with_the_segregation_energy_counted": {"about": "That difference plus the segregation energy is the change in the activation energy of the flux of H, while it's dilute and in equilibrium with the perfect crystal. A strongly bound one soon fills its sites, and then gains less.", "easiest_direction_less_the_perfect_crystal_eV": {"r²SCAN": -0.84, "PBEsol": -0.82, "RPBE": -0.79}, "agreement": "The methods agree on the sign. In r²SCAN, PBEsol and RPBE that flux has a lower activation energy along the boundary. They span 0.05 eV, or 6% of the largest."}, "log10_rates": {"about": "The common logarithm of (kT/h) exp(−E/kT), per second, with that activation energy as E. The prefactor is assumed, and entropies and correlation are left out, so it may be off by a few powers of ten.", "at_100_C": {"easiest direction": {"r²SCAN": 8.4, "PBEsol": 7.5, "RPBE": 8.6, "spread": 1.1}, "perfect crystal": {"r²SCAN": 10.6, "PBEsol": 10.7, "RPBE": 10.7, "spread": 0.1}}, "at_400_C": {"easiest direction": {"r²SCAN": 10.7, "PBEsol": 10.2, "RPBE": 10.8, "spread": 0.6}, "perfect crystal": {"r²SCAN": 11.9, "PBEsol": 11.9, "RPBE": 11.9, "spread": 0.0}}}}, "structures": {"of": "H as an interstitial, at the boundary, relaxed in r²SCAN", "cell_A": [[4.7262, 8.0329, 0.0], [-4.7262, 8.0329, 0.0], [0.0, 0.0, 26.3832]], "boundary_at_z_A": 13.19, "symbols": "Mo Mo Mo Mo Mo Mo Mo Mo Mo Mo Mo Mo Mo Mo Mo Mo Mo Mo Mo Mo Mo Mo Mo Mo Mo Mo Mo Mo Mo Mo Mo Mo Mo Mo Mo Mo Mo Mo Mo Mo Mo Mo Mo Mo Mo Mo Mo Mo Mo Mo Mo Mo Mo Mo Mo Mo Mo Mo Mo Mo Mo Mo Mo Mo Mo Mo Mo Mo Mo Mo Mo Mo Mo Mo Mo Mo Mo Mo Mo Mo Mo Mo Mo Mo Mo Mo Mo Mo Mo Mo Mo Mo Mo Mo Mo Mo Mo Mo Mo Mo Mo Mo Mo Mo Mo Mo Mo Mo Mo Mo Mo Mo Mo Mo Mo Mo Mo Mo Mo Mo Mo Mo Mo Mo Mo Mo H", "lowest_form_A": [[0.0, 6.82, 0.0], [1.58, 1.94, 0.0], [0.0, 3.78, 1.27], [0.0, 0.58, 1.61], [0.0, 0.58, 24.78], [0.0, 3.78, 25.11], [-1.58, 14.86, 0.0], [0.0, 9.97, 0.0], [-1.58, 11.81, 1.27], [-1.58, 8.61, 1.61], [-1.58, 8.61, 24.78], [-1.58, 11.81, 25.11], [1.58, 14.86, 0.0], [3.15, 9.97, 0.0], [1.58, 11.81, 1.27], [1.58, 8.61, 1.61], [1.58, 8.61, 24.78], [1.58, 11.81, 25.11], [1.58, 5.63, 2.19], [1.58, 2.46, 2.98], [0.0, 7.41, 3.45], [0.0, 4.35, 4.17], [0.0, 1.22, 4.74], [1.58, 6.18, 5.33], [1.57, 3.08, 5.99], [1.57, 0.0, 6.59], [-0.0, 4.95, 7.2], [-0.0, 1.85, 7.86], [1.57, 6.81, 8.45], [1.58, 3.69, 9.01], [1.58, 0.62, 9.73], [-0.0, 5.57, 10.21], [-0.0, 2.41, 10.97], [1.57, 7.45, 11.58], [1.58, 4.26, 11.92], [1.58, 1.25, 13.19], [0.0, 6.09, 13.19], [1.59, 4.26, 14.46], [1.58, 7.45, 14.8], [0.01, 2.41, 15.41], [0.01, 5.57, 16.17], [1.58, 0.62, 16.65], [1.58, 3.69, 17.37], [1.58, 6.81, 17.94], [0.0, 1.85, 18.53], [0.0, 4.95, 19.18], [1.58, 0.0, 19.79], [1.58, 3.08, 20.4], [1.58, 6.18, 21.06], [0.0, 1.22, 21.64], [0.0, 4.35, 22.21], [0.0, 7.41, 22.93], [1.58, 2.46, 23.41], [1.58, 5.63, 24.19], [0.0, 13.66, 2.19], [0.0, 10.49, 2.98], [-1.58, 15.44, 3.45], [-1.58, 12.38, 4.17], [-1.58, 9.26, 4.74], [0.0, 14.21, 5.33], [-0.0, 11.12, 5.99], [-0.0, 8.03, 6.59], [-1.58, 12.98, 7.2], [-1.58, 9.88, 7.86], [-0.0, 14.84, 8.45], [-0.0, 11.72, 9.02], [-0.0, 8.66, 9.74], [-1.58, 13.6, 10.22], [-1.58, 10.44, 10.99], [0.0, 15.49, 11.57], [-0.01, 12.29, 11.93], [0.0, 9.25, 13.19], [-1.57, 14.15, 13.19], [0.01, 12.3, 14.46], [0.0, 15.48, 14.81], [-1.57, 10.44, 15.39], [-1.57, 13.6, 16.17], [0.0, 8.65, 16.65], [0.0, 11.72, 17.37], [0.0, 14.84, 17.94], [-1.57, 9.88, 18.53], [-1.57, 12.98, 19.18], [0.0, 8.03, 19.79], [0.0, 11.12, 20.4], [0.0, 14.21, 21.06], [-1.57, 9.26, 21.64], [-1.57, 12.38, 22.21], [-1.57, 15.44, 22.93], [0.0, 10.49, 23.41], [0.0, 13.66, 24.19], [3.15, 13.66, 2.19], [3.15, 10.49, 2.98], [1.58, 15.44, 3.45], [1.58, 12.38, 4.17], [1.58, 9.26, 4.74], [3.15, 14.21, 5.33], [3.15, 11.12, 5.99], [3.15, 8.03, 6.59], [1.57, 12.98, 7.2], [1.57, 9.88, 7.86], [3.15, 14.84, 8.45], [3.15, 11.72, 9.01], [3.15, 8.65, 9.73], [1.58, 13.6, 10.22], [1.57, 10.44, 10.99], [3.16, 15.48, 11.58], [3.14, 12.29, 11.92], [3.14, 9.28, 13.19], [1.58, 14.15, 13.19], [3.15, 12.3, 14.47], [3.16, 15.48, 14.8], [1.58, 10.44, 15.39], [1.58, 13.6, 16.17], [3.15, 8.65, 16.65], [3.15, 11.72, 17.37], [3.16, 14.84, 17.94], [1.58, 9.88, 18.53], [1.58, 12.98, 19.18], [3.16, 8.03, 19.79], [3.16, 11.12, 20.4], [3.16, 14.21, 21.06], [1.58, 9.26, 21.64], [1.58, 12.38, 22.21], [1.58, 15.44, 22.93], [3.15, 10.49, 23.41], [3.15, 13.66, 24.19], [0.0, 2.38, 13.28]], "top_of_the_easiest_route_A": [[0.0, 6.82, 0.0], [1.58, 1.94, 0.0], [0.0, 3.78, 1.27], [0.0, 0.58, 1.61], [0.0, 0.58, 24.78], [0.0, 3.78, 25.11], [-1.58, 14.86, 0.0], [0.0, 9.97, 0.0], [-1.58, 11.81, 1.27], [-1.58, 8.61, 1.61], [-1.58, 8.61, 24.78], [-1.58, 11.81, 25.11], [1.58, 14.86, 0.0], [3.15, 9.97, 0.0], [1.58, 11.81, 1.27], [1.58, 8.61, 1.61], [1.58, 8.61, 24.78], [1.58, 11.81, 25.11], [1.58, 5.63, 2.19], [1.58, 2.46, 2.97], [0.0, 7.41, 3.45], [-0.0, 4.35, 4.16], [0.0, 1.22, 4.73], [1.58, 6.18, 5.32], [1.57, 3.08, 5.98], [1.57, -0.0, 6.59], [-0.0, 4.95, 7.19], [-0.0, 1.85, 7.85], [1.57, 6.81, 8.44], [1.57, 3.68, 9.0], [1.57, 0.62, 9.73], [-0.0, 5.58, 10.2], [-0.02, 2.4, 10.95], [1.58, 7.46, 11.58], [1.57, 4.29, 11.87], [1.58, 1.17, 13.19], [0.0, 6.09, 13.19], [1.58, 4.29, 14.51], [1.58, 7.46, 14.8], [-0.0, 2.4, 15.43], [0.0, 5.58, 16.18], [1.58, 0.62, 16.66], [1.58, 3.68, 17.39], [1.58, 6.81, 17.94], [0.0, 1.85, 18.54], [0.0, 4.95, 19.19], [1.58, -0.0, 19.8], [1.58, 3.08, 20.4], [1.58, 6.18, 21.06], [0.0, 1.22, 21.65], [0.0, 4.35, 22.22], [0.0, 7.41, 22.93], [1.58, 2.46, 23.41], [1.58, 5.63, 24.2], [0.0, 13.66, 2.19], [0.0, 10.49, 2.97], [-1.58, 15.44, 3.45], [-1.58, 12.38, 4.16], [-1.58, 9.26, 4.73], [0.0, 14.21, 5.32], [-0.0, 11.12, 5.98], [-0.0, 8.03, 6.59], [-1.58, 12.98, 7.19], [-1.58, 9.88, 7.85], [0.0, 14.84, 8.44], [0.0, 11.72, 9.01], [-0.0, 8.65, 9.73], [-1.58, 13.61, 10.2], [-1.57, 10.44, 10.95], [-0.0, 15.49, 11.58], [-0.01, 12.28, 11.92], [0.01, 9.25, 13.19], [-1.57, 14.12, 13.19], [0.01, 12.28, 14.46], [0.0, 15.49, 14.8], [-1.56, 10.44, 15.43], [-1.57, 13.61, 16.18], [0.01, 8.65, 16.66], [0.01, 11.72, 17.37], [0.01, 14.84, 17.94], [-1.57, 9.88, 18.54], [-1.57, 12.98, 19.19], [0.0, 8.03, 19.8], [0.0, 11.12, 20.4], [0.0, 14.21, 21.06], [-1.57, 9.25, 21.65], [-1.57, 12.38, 22.22], [-1.57, 15.44, 22.93], [0.0, 10.49, 23.41], [0.0, 13.66, 24.19], [3.15, 13.66, 2.19], [3.15, 10.49, 2.97], [1.58, 15.44, 3.45], [1.58, 12.38, 4.16], [1.58, 9.26, 4.74], [3.15, 14.21, 5.32], [3.15, 11.12, 5.98], [3.15, 8.03, 6.59], [1.58, 12.98, 7.2], [1.57, 9.88, 7.85], [3.15, 14.84, 8.44], [3.15, 11.72, 9.01], [3.15, 8.66, 9.73], [1.57, 13.6, 10.21], [1.57, 10.44, 10.99], [3.15, 15.49, 11.58], [3.14, 12.28, 11.92], [3.14, 9.25, 13.19], [1.58, 14.11, 13.19], [3.16, 12.28, 14.47], [3.16, 15.49, 14.8], [1.58, 10.44, 15.39], [1.58, 13.6, 16.17], [3.15, 8.65, 16.66], [3.15, 11.72, 17.38], [3.15, 14.84, 17.94], [1.58, 9.88, 18.53], [1.58, 12.98, 19.19], [3.16, 8.03, 19.8], [3.16, 11.12, 20.4], [3.16, 14.21, 21.06], [1.58, 9.25, 21.65], [1.58, 12.38, 22.22], [1.58, 15.44, 22.93], [3.15, 10.49, 23.41], [3.15, 13.66, 24.19], [1.58, 3.0, 13.19]]}, "run_times": ["search for forms and paths on the learned potential PET-MAD, 18 runs (126 to 129 atoms): 2 to 280 s each on 8 vCPUs (AMD EPYC, AMD EPYC 9755, Intel Xeon).", "search for forms and paths on the learned potential PET-MAD, 2 runs (126 to 127 atoms): 18 to 3,078 s each on 16 vCPUs (AMD EPYC, AMD EPYC 9755).", "r²SCAN relaxations of forms, paths and saddles in the DFT code, 45 runs (126 to 129 atoms): 92 to 4,357 s each on 8 vCPUs (AMD EPYC, AMD EPYC 9755, Intel Xeon).", "force constants on the learned potential PET-MAD, from which DFT's optimiser starts (126 atoms): 37 s on 8 vCPUs (AMD EPYC 9755).", "r²SCAN relaxations of forms, paths and saddles in the DFT code (126 atoms): 14 s on one H100.", "r²SCAN single point, with a search for lower electronic states, in the DFT code, 13 runs (126 to 127 atoms): 46 to 57 s each on one H100.", "PBEsol stresses of the perfect crystal, for its lattice, in the DFT code (1 atoms): 5 s on 16 vCPUs (AMD EPYC).", "PBEsol single point, with a search for lower electronic states, in the DFT code, 6 runs (126 to 127 atoms): 25 to 33 s each on one H100.", "RPBE stresses of the perfect crystal, for its lattice, in the DFT code (1 atoms): 4 s on 16 vCPUs (AMD EPYC).", "RPBE single point, with a search for lower electronic states, in the DFT code, 6 runs (126 to 127 atoms): 26 to 35 s each on one H100.", "r²SCAN relaxations of forms, paths and saddles in the DFT code, in which at least one calculation stopped for want of memory, 16 runs: 352 to 3,589 s each on 8 vCPUs (AMD EPYC, AMD EPYC 9755).", "r²SCAN relaxations of forms, paths and saddles in the DFT code, 16 runs (127 atoms): 225 to 1,845 s each on 16 vCPUs (AMD EPYC, AMD EPYC 9755, Intel Xeon, Intel Xeon 6975P-C).", "r²SCAN single point, with a search for lower electronic states, in the DFT code, 2 runs (128 atoms): 387 to 476 s each on 16 vCPUs (AMD EPYC).", "PBEsol single point, with a search for lower electronic states, in the DFT code, 3 runs (128 to 129 atoms): 30 to 31 s each on one H200.", "RPBE single point, with a search for lower electronic states, in the DFT code, 3 runs (128 to 129 atoms): 20 to 23 s each on one H200.", "r²SCAN single point, with a search for lower electronic states, in the DFT code, 2 runs (129 atoms): 32 to 33 s each on one H200.", "PBEsol single point, with a search for lower electronic states, in the DFT code (128 atoms): 217 s on 16 vCPUs (AMD EPYC).", "RPBE single point, with a search for lower electronic states, in the DFT code (128 atoms): 160 s on 16 vCPUs (AMD EPYC)."]}